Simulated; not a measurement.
{"material": "Pnma K₂SO₄(001) on F-43m ErNiSb(110)", "family": "junctions of semiconductors and insulators", "design": {"substrate": "ErNiSb", "film": "K2SO4", "fit": 1}, "method": "One abrupt interface between two stoichiometric slabs in vacuum, at 0 K, with the film strained to the substrate. Indices are on the axes of each space group's standard setting. Each crystal was relaxed beforehand in r²SCAN+rVV10 in VASP. The learned potential PET-MAD ranked its faces and endings, and with D3 chose the arrangement, and but for magnetic metals and some other magnets set the film's thinning and inner displacements and each slab's far face, which DFT holds as they are. r²SCAN+rVV10 in our DFT code (PAW, 480 eV, dipole correction) relaxed up to 6 Å on each side of the interface, and the same atoms of each slab alone, for up to three pairs of endings. The values are those of the pair with the highest work of separation less the cost of its two cuts, which is the potential's less what the bare slabs gain in DFT. Band edges are those of the unstrained bulk crystals in HSE06, plus any spin–orbit shift from r²SCAN in VASP, lined up by the atoms' potentials in each slab's middle, and followed to the interface along any field there.", "check_against_measurements": {"summary": "The valence offsets were compared with published measurements on 103 pairs, whatever face was measured, and the conduction offsets on 40, many of them derived from measured gaps. They were 0.91 and 0.93 eV off (root mean square). Half of the valence offsets were within 0.38 eV, but 19 missed by over 1 eV, and the worst by 3.9 eV. Sorted afterwards, those with a face that is said to be made neutral by a partly filled plane, or with a warning of a field, did no better than predicting no change, and those with a gap of over 6 eV were about 1.2 eV off. The work and the dipole are unchecked. About a fifth of the library was added after this comparison: most of its magnets, ordered alloys and semimetals, every crystal of over 24 atoms, and those with Pr, Nd or a noble gas.", "properties": {"valence offset": {"bar": "missed, with a mean error in a change of 0.92 eV, against a bar of 0.35 and 1.76 for predicting no change", "least_change_taken_as_resolved": "0.95 eV"}, "conduction offset": {"bar": "missed, with a mean error in a change of 0.70 eV, against a bar of 0.35 and 1.42 for predicting no change", "least_change_taken_as_resolved": "0.95 eV"}}}, "known_limit": "Where our DFT code holds a lanthanide's 4f shell in the core, it uses pslibrary's PAW files with an added f projector. That projector was set by agreement with VASP, so a repeat in VASP isn't wholly independent.", "warnings": ["The 4f electrons of Er are held in the core, as for a trivalent atom, by pslibrary's PAW files with an added f projector that was set by agreement with VASP.", "Only those faces of K₂SO₄ that have small cells were tried, so it may have one of lower energy.", "Nothing tests how far the two crystals would react in time, or whether this interface could be grown. Other faces, endings or oxygen contents can give very different values."], "caution": "Some of these results are doubtful; see the notes after them.", "substrate": {"formula": "ErNiSb", "space_group": "F-43m", "lattice_lengths_A": [6.252, 6.252, 6.252], "face": "(110)", "cells_in_the_ending": 1, "outer_planes_before_relaxing": "ErNiSb, ErNiSb at 2.2 Å", "on_the_relaxed_bare_face": "each element's outermost atom lies at a depth of 0.0 Å for Sb, 0.1 Å for Er and 0.3 Å for Ni", "hse06_gap_eV": 0.4, "r2scan_rvv10_gap_without_spin_orbit_coupling_eV": 0.38, "spin_orbit_coupling_included": true, "bare_ionisation_energy_eV": 3.89, "bare_electron_affinity_eV": 3.49}, "film": {"formula": "K2SO4", "space_group": "Pnma", "lattice_lengths_A": [7.375, 5.676, 9.922], "face": "(001)", "cells_in_the_ending": 1, "outer_planes_before_relaxing": "K, O₂ at 0.5 Å, KSO₂ at 1.2 Å, KSO₂ at 2.8 Å", "on_the_relaxed_bare_face": "each element's outermost atom lies at a depth of 0.0 Å for K, 0.5 Å for O and 1.1 Å for S", "note": "The lattice lengths are the unstrained crystal's, and the bare levels the strained film's.", "hse06_gap_eV": 7.58, "r2scan_rvv10_gap_without_spin_orbit_coupling_eV": 6.41, "spin_orbit_coupling_included": false, "bare_ionisation_energy_eV": 6.27, "bare_electron_affinity_eV": -1.31}, "fit": "2 cells of K₂SO₄(001) on 3 of ErNiSb(110), with [100] along [1-1-2], in 82.9 Å² and 202 atoms; the film is strained by +3.8% and −4.6% in the plane and +0.6% along its normal", "values": {"valence_offset_eV": -4.92, "conduction_offset_eV": 2.27, "work_of_separation_J_per_m2": 0.57, "shortest_distance_across_A": 2.31, "interface_dipole_eV": -2.54, "alignment": "straddling (type I), with the lower conduction edge in ErNiSb and the higher valence edge in ErNiSb"}, "standard_errors": {}, "definitions": {"valence_offset_eV": "The film's valence edge less the substrate's.", "conduction_offset_eV": "The film's conduction edge less the substrate's.", "work_of_separation_J_per_m2": "The energy to part the interface into two relaxed slabs, with the film still strained.", "shortest_distance_across_A": "The shortest distance between an atom of the substrate and one of the film.", "interface_dipole_eV": "How far joining raises the film's levels against the substrate's, from where a common vacuum level puts them."}, "search": ["the learned potential PET-MAD, with D3's dispersion, relaxed 32 placings, and has a work of separation of 0.73 J/m² for this one", "ErNiSb ends, before relaxing and in one cell of its face, in ErNiSb, ErNiSb at 2.2 Å", "K₂SO₄ ends, before relaxing and in one cell of its face, in K, O₂ at 0.5 Å, KSO₂ at 1.2 Å, KSO₂ at 2.8 Å", "the potential has no spin, and was given Y in place of Er"], "other_endings": [], "bonding": "shortest distance across 2.31 Å (O–Ni, the film's atom first); contacts within 1.17 times their covalent radii and 0.7 Å of both atoms' shortest: O–Er 3.6 per nm² at 2.37–2.57 Å, K–Ni 3.6 per nm² at 2.94–3.77 Å, S–Er 1.2 per nm² at 3.07 Å, K–Sb 6.0 per nm² at 3.49–3.94 Å, K–Er 1.2 per nm² at 4.11 Å", "structure": {"cell_A": [[4.421, 6.252, 0.0], [-8.841, 6.252, 0.0], [0.0, 0.0, 56.0]], "symbols": "Er Ni Sb Er Ni Sb Er Ni Sb Er Ni Sb Er Ni Sb Er Ni Sb Er Ni Sb Er Ni Sb Er Ni Sb Er Ni Sb Er Ni Sb Er Ni Sb Er Ni Sb Er Ni Sb Er Ni Sb Er Ni Sb Er Ni Sb Er Ni Sb Er Ni Sb Er Ni Sb Er Ni Sb Er Ni Sb Er Ni Sb Er Ni Sb Er Ni Sb Er Ni Sb Er Ni Sb Er Ni Sb Er Ni Sb Er Ni Sb K O O K O S O O S O K O O K K O O K O S O O S O K O O K K O O K O S O O S O K O O K K O O K O S O O S O K O O K K O O K O S O O S O K O O K K O O K O S O O S O K O O K K O O K O S O O S O K O O K K O O K O S O O S O K O O K", "substrate_atoms": 90, "positions_from_the_learned_potential_A": [[-2.21, 9.43, 7.38], [-4.42, 7.75, 7.57], [-2.21, 6.31, 7.32], [-4.42, 6.25, 9.65], [-2.21, 10.91, 9.64], [-4.42, 9.39, 9.62], [-2.21, 9.38, 11.89], [-4.42, 7.81, 11.89], [-2.21, 6.25, 11.89], [-4.42, 12.5, 14.1], [-6.63, 4.69, 14.1], [-4.42, 9.38, 14.1], [-2.21, 9.38, 16.31], [-4.42, 7.81, 16.31], [-2.21, 6.25, 16.31], [-4.42, 6.25, 18.52], [-2.21, 10.94, 18.52], [-4.42, 9.38, 18.52], [-2.21, 9.38, 20.73], [-4.42, 7.81, 20.73], [-2.21, 6.25, 20.73], [-4.44, 6.25, 22.98], [-2.22, 10.94, 22.95], [-4.42, 9.37, 22.96], [-2.21, 9.4, 25.21], [-4.43, 7.81, 25.2], [-2.21, 6.3, 25.2], [-4.41, 6.28, 27.54], [-2.22, 10.92, 27.36], [-4.43, 9.43, 27.47], [2.21, 3.18, 7.38], [-0.0, 1.49, 7.57], [-6.63, 6.31, 7.32], [0.0, 0.0, 9.65], [2.21, 4.66, 9.64], [-0.0, 3.14, 9.62], [-6.63, 9.38, 11.89], [-0.0, 1.56, 11.89], [-6.63, 6.25, 11.89], [0.0, 6.25, 14.1], [2.21, 4.69, 14.1], [-0.0, 3.13, 14.1], [2.21, 3.13, 16.31], [-0.0, 1.56, 16.31], [-6.63, 6.25, 16.31], [0.0, 0.0, 18.52], [2.21, 4.69, 18.52], [0.0, 3.13, 18.52], [-6.63, 9.38, 20.73], [0.0, 1.56, 20.73], [-6.63, 6.25, 20.73], [-8.83, 6.25, 22.99], [2.22, 4.69, 22.95], [0.01, 3.11, 22.95], [2.21, 3.13, 25.19], [0.0, 1.53, 25.26], [-6.67, 6.28, 25.31], [-0.09, 0.07, 27.78], [2.2, 4.67, 27.29], [0.0, 3.22, 27.44], [-2.21, 3.18, 7.38], [-0.0, 7.75, 7.57], [2.21, 6.31, 7.32], [0.0, 6.25, 9.65], [-2.21, 4.66, 9.64], [-4.42, 3.14, 9.62], [-2.21, 3.13, 11.89], [0.0, 7.81, 11.89], [2.21, 6.25, 11.89], [-4.42, 6.25, 14.1], [-2.21, 4.69, 14.1], [0.0, 9.38, 14.1], [-2.21, 3.13, 16.31], [0.0, 7.81, 16.31], [2.21, 6.25, 16.31], [-0.0, 6.25, 18.52], [-2.21, 4.69, 18.52], [-4.42, 3.13, 18.52], [-2.21, 3.13, 20.73], [0.0, 7.81, 20.73], [2.21, 6.25, 20.73], [0.01, 6.24, 22.96], [-2.21, 4.7, 22.93], [-0.01, 9.37, 22.95], [-2.2, 3.13, 25.15], [0.01, 7.79, 25.18], [2.24, 6.28, 25.25], [0.02, 6.36, 27.46], [-2.19, 4.66, 27.15], [-4.4, 3.16, 27.4], [-0.11, 7.63, 48.68], [-4.51, 8.19, 48.22], [-2.53, 6.79, 48.21], [-4.98, 5.42, 47.74], [-2.32, 9.18, 47.82], [-3.17, 7.98, 47.62], [-3.16, 3.31, 47.52], [-3.36, 7.72, 46.15], [-3.32, 3.09, 46.06], [0.26, 8.14, 45.8], [-1.4, 5.8, 45.83], [-1.98, 2.89, 45.45], [-3.95, 4.28, 45.45], [-2.04, 9.57, 44.82], [-4.28, 6.42, 43.8], [0.22, 5.97, 43.27], [-1.77, 7.37, 43.27], [-3.59, 2.71, 42.75], [-1.94, 5.03, 42.7], [-1.09, 6.23, 42.61], [-5.63, 4.51, 42.43], [-0.83, 6.59, 41.19], [-5.37, 4.87, 41.01], [-4.52, 6.07, 40.92], [-2.87, 8.39, 40.87], [-6.68, 5.13, 40.36], [-4.69, 3.73, 40.35], [-2.18, 4.69, 39.82], [0.03, 7.82, 38.81], [-4.47, 8.26, 38.27], [-2.48, 6.86, 38.28], [-5.08, 5.27, 37.76], [-2.3, 9.19, 37.72], [-3.16, 7.99, 37.62], [-3.04, 3.46, 37.44], [-3.42, 7.64, 36.2], [-3.3, 3.11, 36.02], [0.26, 8.16, 35.93], [-1.38, 5.83, 35.88], [-1.99, 2.85, 35.36], [-3.98, 4.24, 35.36], [-2.05, 9.51, 35.0], [-4.26, 6.54, 33.83], [0.15, 6.03, 33.14], [-1.72, 7.56, 32.94], [-3.57, 2.62, 32.81], [-2.08, 5.16, 32.71], [-1.14, 6.29, 32.44], [-5.81, 6.06, 31.6], [-0.89, 6.41, 30.97], [-5.28, 5.4, 30.41], [-4.1, 6.2, 29.89], [-2.65, 8.65, 30.51], [-6.3, 5.48, 29.3], [-4.88, 4.02, 30.71], [-2.23, 4.29, 30.08], [-4.53, 10.75, 48.68], [-0.09, 5.07, 48.22], [1.89, 3.66, 48.21], [-0.56, 2.3, 47.74], [2.1, 6.06, 47.82], [1.25, 4.85, 47.62], [-7.58, 6.43, 47.52], [1.06, 4.6, 46.15], [-7.74, 6.21, 46.06], [-4.16, 11.27, 45.8], [-5.82, 8.93, 45.83], [-6.4, 6.02, 45.45], [0.47, 1.15, 45.45], [2.38, 6.45, 44.82], [0.14, 3.29, 43.8], [-4.2, 9.1, 43.27], [2.65, 4.24, 43.27], [-8.01, 5.83, 42.75], [-6.36, 8.16, 42.7], [-5.51, 9.36, 42.61], [-1.21, 1.39, 42.43], [-5.25, 9.71, 41.19], [-0.95, 1.74, 41.01], [-0.09, 2.94, 40.92], [1.55, 5.27, 40.87], [-2.26, 2.0, 40.36], [-0.27, 0.61, 40.35], [-6.6, 7.82, 39.82], [-4.39, 10.94, 38.81], [-0.05, 5.13, 38.27], [1.94, 3.73, 38.28], [-0.66, 2.14, 37.76], [2.12, 6.07, 37.72], [1.26, 4.87, 37.62], [-7.46, 6.59, 37.44], [1.0, 4.51, 36.2], [-7.72, 6.23, 36.02], [-4.16, 11.28, 35.93], [-5.8, 8.96, 35.88], [-6.41, 5.97, 35.36], [0.44, 1.12, 35.36], [2.33, 6.43, 34.94], [0.16, 3.3, 33.81], [-4.12, 9.24, 33.45], [2.79, 4.45, 33.34], [-7.98, 5.81, 32.96], [-6.31, 8.36, 32.91], [-5.4, 9.51, 32.75], [-1.15, 1.08, 32.34], [-5.1, 9.79, 31.32], [-0.97, 1.55, 30.95], [-0.2, 2.82, 30.97], [1.63, 5.29, 30.99], [-2.3, 1.72, 30.33], [-0.21, 0.51, 30.16], [-6.67, 8.23, 30.03]], "relaxed_positions_A": [[-2.21, 9.43, 7.38], [-4.42, 7.75, 7.57], [-2.21, 6.31, 7.32], [-4.42, 6.25, 9.65], [-2.21, 10.91, 9.64], [-4.42, 9.39, 9.62], [-2.21, 9.38, 11.89], [-4.42, 7.81, 11.89], [-2.21, 6.25, 11.89], [-4.42, 12.5, 14.1], [-6.63, 4.69, 14.1], [-4.42, 9.38, 14.1], [-2.21, 9.38, 16.31], [-4.42, 7.81, 16.31], [-2.21, 6.25, 16.31], [-4.42, 6.25, 18.52], [-2.21, 10.94, 18.52], [-4.42, 9.38, 18.52], [-2.21, 9.38, 20.73], [-4.42, 7.81, 20.73], [-2.21, 6.25, 20.73], [-4.45, 6.24, 22.95], [-2.22, 10.95, 22.93], [-4.43, 9.37, 22.93], [-2.23, 9.39, 25.14], [-4.44, 7.76, 25.14], [-2.25, 6.29, 25.13], [-4.46, 6.2, 27.42], [-2.25, 10.89, 27.2], [-4.45, 9.4, 27.38], [2.21, 3.18, 7.38], [-0.0, 1.49, 7.57], [-6.63, 6.31, 7.32], [0.0, 0.0, 9.65], [2.21, 4.66, 9.64], [-0.0, 3.14, 9.62], [-6.63, 9.38, 11.89], [0.0, 1.56, 11.89], [-6.63, 6.25, 11.89], [0.0, 6.25, 14.1], [2.21, 4.69, 14.1], [0.0, 3.13, 14.1], [2.21, 3.13, 16.31], [0.0, 1.56, 16.31], [-6.63, 6.25, 16.31], [0.0, 0.0, 18.52], [2.21, 4.69, 18.52], [0.0, 3.13, 18.52], [-6.63, 9.38, 20.73], [0.0, 1.56, 20.73], [-6.63, 6.25, 20.73], [-8.83, 6.24, 22.94], [2.22, 4.69, 22.92], [0.0, 3.12, 22.93], [2.21, 3.11, 25.12], [-0.01, 1.5, 25.16], [-6.68, 6.26, 25.22], [-0.07, 0.02, 27.6], [2.21, 4.68, 27.17], [-0.0, 3.2, 27.32], [-2.21, 3.18, 7.38], [-0.0, 7.75, 7.57], [2.21, 6.31, 7.32], [0.0, 6.25, 9.65], [-2.21, 4.66, 9.64], [-4.42, 3.14, 9.62], [-2.21, 3.13, 11.89], [0.0, 7.81, 11.89], [2.21, 6.25, 11.89], [-4.42, 6.25, 14.1], [-2.21, 4.69, 14.1], [0.0, 9.38, 14.1], [-2.21, 3.13, 16.31], [0.0, 7.81, 16.31], [2.21, 6.25, 16.31], [0.0, 6.25, 18.52], [-2.21, 4.69, 18.52], [-4.42, 3.13, 18.52], [-2.21, 3.13, 20.73], [0.0, 7.81, 20.73], [2.21, 6.25, 20.73], [0.0, 6.24, 22.93], [-2.22, 4.7, 22.91], [-0.01, 9.37, 22.91], [-2.22, 3.11, 25.09], [-0.0, 7.77, 25.1], [2.25, 6.27, 25.16], [-0.0, 6.28, 27.24], [-2.23, 4.65, 27.06], [-4.43, 3.08, 27.33], [-0.05, 7.61, 48.63], [-4.45, 8.17, 48.17], [-2.48, 6.77, 48.16], [-4.93, 5.4, 47.69], [-2.26, 9.16, 47.77], [-3.12, 7.96, 47.57], [-3.11, 3.29, 47.47], [-3.3, 7.7, 46.11], [-3.26, 3.06, 46.01], [0.32, 8.12, 45.75], [-1.34, 5.78, 45.78], [-1.92, 2.87, 45.4], [-3.89, 4.26, 45.4], [-1.99, 9.55, 44.77], [-4.22, 6.4, 43.75], [0.28, 5.95, 43.22], [-1.72, 7.34, 43.22], [-3.54, 2.68, 42.7], [-1.89, 5.01, 42.65], [-1.03, 6.21, 42.56], [-5.57, 4.49, 42.38], [-0.78, 6.57, 41.14], [-5.32, 4.85, 40.96], [-4.46, 6.05, 40.87], [-2.82, 8.37, 40.82], [-6.63, 5.11, 40.31], [-4.64, 3.71, 40.3], [-2.12, 4.67, 39.77], [0.08, 7.8, 38.76], [-4.42, 8.23, 38.22], [-2.43, 6.84, 38.23], [-5.03, 5.25, 37.71], [-2.25, 9.17, 37.67], [-3.11, 7.97, 37.57], [-2.98, 3.44, 37.39], [-3.36, 7.62, 36.15], [-3.24, 3.08, 35.97], [0.32, 8.14, 35.88], [-1.32, 5.81, 35.83], [-1.94, 2.83, 35.31], [-3.93, 4.22, 35.31], [-1.99, 9.48, 34.9], [-4.19, 6.53, 33.75], [0.2, 6.02, 33.19], [-1.68, 7.52, 32.99], [-3.53, 2.61, 32.65], [-2.0, 5.12, 32.75], [-1.08, 6.26, 32.48], [-5.58, 6.27, 31.49], [-0.82, 6.39, 31.03], [-5.14, 5.49, 30.33], [-3.92, 6.14, 29.73], [-2.53, 8.59, 30.26], [-6.17, 5.58, 29.25], [-4.85, 4.11, 30.73], [-2.12, 4.28, 29.98], [-4.47, 10.73, 48.63], [-0.03, 5.04, 48.17], [1.94, 3.64, 48.16], [-0.51, 2.28, 47.69], [2.16, 6.04, 47.77], [1.3, 4.83, 47.57], [-7.53, 6.41, 47.47], [1.12, 4.58, 46.11], [-7.68, 6.19, 46.01], [-4.1, 11.25, 45.75], [-5.76, 8.91, 45.78], [-6.34, 6.0, 45.4], [0.53, 1.13, 45.4], [2.43, 6.42, 44.77], [0.2, 3.27, 43.75], [-4.15, 9.08, 43.22], [2.71, 4.22, 43.22], [-7.96, 5.81, 42.7], [-6.31, 8.14, 42.65], [-5.45, 9.34, 42.56], [-1.15, 1.37, 42.38], [-5.2, 9.69, 41.14], [-0.9, 1.72, 40.96], [-0.04, 2.92, 40.87], [1.6, 5.24, 40.82], [-2.2, 1.98, 40.31], [-0.21, 0.59, 40.3], [-6.54, 7.8, 39.77], [-4.34, 10.92, 38.76], [0.0, 5.11, 38.22], [1.99, 3.71, 38.23], [-0.6, 2.12, 37.71], [2.17, 6.05, 37.67], [1.31, 4.85, 37.57], [-7.4, 6.57, 37.39], [1.06, 4.49, 36.15], [-7.66, 6.21, 35.97], [-4.1, 11.26, 35.88], [-5.74, 8.94, 35.83], [-6.36, 5.95, 35.31], [0.49, 1.09, 35.31], [2.39, 6.41, 34.8], [0.2, 3.26, 33.71], [-4.1, 9.27, 33.47], [2.8, 4.45, 33.24], [-7.83, 5.77, 32.77], [-6.28, 8.33, 33.04], [-5.38, 9.47, 32.75], [-1.02, 1.01, 32.3], [-5.1, 9.63, 31.31], [-0.89, 1.53, 30.91], [-0.11, 2.78, 30.95], [1.69, 5.26, 30.84], [-2.25, 1.74, 30.38], [-0.19, 0.5, 30.06], [-6.66, 8.24, 29.81]], "largest_force_eV_per_A": 0.079}, "notes_on_the_results": {"warnings": ["The joined cell has rearranged, moving an atom of O in K₂SO₄ by 2.0 Å, and another search could end elsewhere."]}, "run_times": ["structure search with the learned potential PET-MAD and D3 (202 atoms): 441 s on 16 vCPUs (Intel Xeon).", "r²SCAN+rVV10 potentials and edges of a bulk crystal in our DFT code, 2 runs (3 to 28 atoms): 5 to 11 s each on 16 vCPUs (AMD EPYC).", "HSE06 band edges of a bulk crystal in our DFT code (3 atoms): 26 s on 16 vCPUs (AMD EPYC).", "HSE06 band edges of a bulk crystal in our DFT code (28 atoms): 6 s on 60 vCPUs (AMD EPYC).", "r²SCAN+rVV10 relaxation of a slab in our DFT code (202 atoms): 5,303 s on 16 vCPUs (Intel Xeon).", "r²SCAN+rVV10 relaxation of a slab in our DFT code, 3 runs (90 to 202 atoms): 40 to 986 s each on 16 vCPUs (Intel Xeon).", "r²SCAN+rVV10 single point of a slab in our DFT code, 3 runs (90 to 202 atoms): 57 to 506 s each on 16 vCPUs (Intel Xeon)."]}